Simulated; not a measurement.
{"subject": "Segregation of Ag to the Σ11 (332)[1-10] symmetric tilt boundary of Mo (bcc)", "series": ["Guests at the Σ11 (332)[1-10] symmetric tilt boundary of Mo (bcc), in which the guest changes", "Ag at the grain boundaries of Mo (bcc), in which the boundary changes", "Ag at the Σ11 (332)[1-10] symmetric tilt boundary of bcc metals, in which the host changes"], "method": "Plane-wave PAW r²SCAN, at a cutoff of 450 eV, with no spin–orbit coupling, zero-point energy or entropy. The periodic cell has 152 sites and one guest for every 0.93 nm² of the boundary, 10.3 Å from its images. Its size is fixed, and its second boundary, whose atoms are held, is 13.0 Å away. The learned potential PET-MAD proposed forms at the boundary from 21 starts. r²SCAN relaxed 6 of those forms, mostly the likeliest to be lowest. The perfect crystal, in a cell of 128 sites, was searched likewise. The starts had the guest both on sites and in holes, and an atom that it replaces goes to the perfect crystal. A guest beside a vacancy wasn't tried, and a large one may lie lower there. Relaxations ran to 0.015 eV/Å, looser than the program's default, on 4 k-points with a Gaussian smearing of 0.25 eV. Each energy is a single point on 24 k-points, at a smearing of 0.15 eV, with a search for lower electronic states, extrapolated to no smearing. In those the program solves a few k-points and interpolates to the rest, which isn't its default, and the search's trials take a coarser mesh. The other cells' meshes are about as dense. The other methods are such single points on r²SCAN's lowest structures, scaled to their own volume of Mo: PBEsol (330 eV, lengths × 0.9932) and RPBE (330 eV, lengths × 1.008). Neighbours are an element's atoms up to 1.25 times as far as its nearest. A segregation energy is a form's energy less that of the guest's lowest form in the perfect crystal, so a negative one means that the boundary binds it. Whether the guest would dissolve or precipitate isn't tested.", "known_errors": "In our tests on 14 cases in metals, twice the area moved the lowest segregation energy by 0.04 eV on average (6% of the mean size, and at most 0.20 eV), and the change in the work of separation by 0.05 eV on average (5% of the mean size, and at most 0.39 eV). Harder searches on other potentials found a form over 0.05 eV lower, in the bulk or at the boundary, in none of 40 random cases, and on the faces in 1 of 40.", "lab_check": "This sort missed its lab check, of segregation energies in metals. Differences between guests' enthalpies in one metal were off by 0.43 eV, or 139% of their measured size. The median of three of our higher-energy boundaries stood for a polycrystal. Ours is the lowest site's energy at 0 K, while a measurement is made hot, and averages over many sites.", "clean_boundary": {"method": "r²SCAN", "crystal": "bcc", "sigma": 11, "disorientation_deg": 50.48, "energy_J_m2": 1.934, "excess_volume_A": 0.22, "work_of_separation_J_m2": 4.58, "roomiest_hole_radius_A": 2.0, "roomiest_hole_radius_in_the_bulk_A": 1.76, "repeat_in_coincidence_cells": 1, "found_by": "A search of 5,443 trials on interatomic potentials, ranked by the learned PET-MAD, varied the grains' slide, the boundary's number of atoms and its repeat, at the crystal's composition. r²SCAN relaxed the lowest candidates, and this is the lowest of those that ended soundly, or the simplest that ties with it. Another form lies within 3% of its energy."}, "in_the_perfect_crystal": [{"form": "in place of Mo", "r²SCAN": {"site_without_the_guest": {"neighbours": "14 Mo at a mean 2.91 Å", "Voronoi_volume_A3": 15.6}, "guest_to_neighbours_A": {"Mo": [2.79, 2.79, 2.79, 2.79, 2.79, 2.79, 2.79, 2.79, 3.11, 3.11, 3.12, 3.12, 3.12, 3.12]}, "guest_Voronoi_volume_A3": 16.3, "largest_move_of_the_host_A": 0.06, "guest_Bader_charge_e": -0.61}}], "at_the_boundary": [{"form": "in place of Mo, 0.7 Å from the plane", "such_places_per_nm2": 8.59, "r²SCAN": {"site_without_the_guest": {"neighbours": "12 Mo at a mean 2.84 Å", "Voronoi_volume_A3": 15.6}, "guest_to_neighbours_A": {"Mo": [2.59, 2.63, 2.72, 2.77, 2.77, 2.85, 2.95, 2.96, 2.96, 2.97, 2.97, 3.1]}, "guest_Voronoi_volume_A3": 16.2, "largest_move_of_the_host_A": 0.16, "guest_Bader_charge_e": -0.8, "segregation_energy_eV": -1.02}}, {"form": "in place of Mo, 2.5 Å from the plane", "such_places_per_nm2": 8.59, "r²SCAN": {"site_without_the_guest": {"neighbours": "13 Mo at a mean 2.91 Å", "Voronoi_volume_A3": 16.5}, "guest_to_neighbours_A": {"Mo": [2.79, 2.8, 2.82, 2.82, 2.84, 2.84, 2.92, 2.95, 2.95, 3.13, 3.19, 3.26, 3.31, 3.31]}, "guest_Voronoi_volume_A3": 17.6, "largest_move_of_the_host_A": 0.61, "guest_Bader_charge_e": -0.55, "segregation_energy_eV": -0.81}}, {"form": "in place of Mo, 1.0 Å from the plane (the roomiest site)", "such_places_per_nm2": 8.59, "r²SCAN": {"site_without_the_guest": {"neighbours": "13 Mo at a mean 2.99 Å", "Voronoi_volume_A3": 17.8}, "guest_off_that_site_A": 0.31, "guest_to_neighbours_A": {"Mo": [2.77, 2.77, 2.83, 2.83, 2.83, 2.83, 3.02, 3.04, 3.07, 3.12, 3.19, 3.33, 3.46]}, "guest_Voronoi_volume_A3": 18.1, "largest_move_of_the_host_A": 0.09, "guest_Bader_charge_e": -0.5, "segregation_energy_eV": -0.81}}, {"form": "in place of Mo, 1.9 Å from the plane", "such_places_per_nm2": 8.59, "r²SCAN": {"site_without_the_guest": {"neighbours": "12 Mo at a mean 2.83 Å", "Voronoi_volume_A3": 15.5}, "guest_to_neighbours_A": {"Mo": [2.58, 2.66, 2.67, 2.8, 2.8, 2.85, 2.92, 2.94, 2.95, 3.01, 3.01, 3.21]}, "guest_Voronoi_volume_A3": 16.4, "largest_move_of_the_host_A": 0.57, "guest_Bader_charge_e": -0.77, "segregation_energy_eV": -0.72}}, {"form": "in place of Mo, 3.8 Å from the plane", "such_places_per_nm2": 8.59, "r²SCAN": {"site_without_the_guest": {"neighbours": "14 Mo at a mean 2.91 Å", "Voronoi_volume_A3": 15.8}, "guest_to_neighbours_A": {"Mo": [2.74, 2.74, 2.77, 2.82, 2.86, 2.86, 2.9, 2.9, 2.98, 3.0, 3.24, 3.25, 3.26, 3.29]}, "guest_Voronoi_volume_A3": 17.1, "largest_move_of_the_host_A": 0.6, "guest_Bader_charge_e": -0.57, "segregation_energy_eV": -0.3}}, {"form": "in place of Mo, 3.1 Å from the plane (the tightest site)", "such_places_per_nm2": 8.59, "r²SCAN": {"site_without_the_guest": {"neighbours": "12 Mo at a mean 2.85 Å", "Voronoi_volume_A3": 15.3}, "guest_to_neighbours_A": {"Mo": [2.71, 2.72, 2.75, 2.77, 2.77, 2.79, 2.8, 2.8, 3.03, 3.04, 3.08, 3.12, 3.31, 3.32]}, "guest_Voronoi_volume_A3": 16.0, "largest_move_of_the_host_A": 0.09, "guest_Bader_charge_e": -0.59, "segregation_energy_eV": 0.3}}], "lowest_form": {"segregation_energy_eV": {"r²SCAN": -1.02, "PBEsol": -0.91, "RPBE": -0.86}, "agreement": "The methods agree on the sign. In r²SCAN, PBEsol and RPBE the boundary binds the guest. They span 0.16 eV, or 16% of the largest."}, "cohesion": {"method": "The cell is parted at the weakest cut that was found for the clean boundary (others may be as weak) by 13 Å of vacuum, with a dipole correction, and relaxed. The change in the work of separation is the guest's energy on the faces less that in its lowest form at the boundary (Rice and Wang's measure), so a positive one strengthens it and a negative one embrittles it. This is ideal brittle parting, with no plasticity, and it matters only as far as the guest gathers there. r²SCAN relaxed 3 of the potential's forms on the faces. Some places that would also draw an added Mo atom out of the perfect crystal aren't counted for an added guest.", "lab_check": "This sort passed its lab check, of the sign of a guest's effect on cohesion in metals. Most of those measurements are loose, and the size of the change is unchecked.", "with_the_guest_in_its_lowest_form_on_or_just_under_either_face": {"form": "in place of Mo, 0.4 Å beyond the outermost plane of a face", "r²SCAN": {"site_without_the_guest": {"neighbours": "7 Mo at a mean 2.78 Å"}, "guest_off_that_site_A": 0.36, "guest_to_neighbours_A": {"Mo": [2.77, 2.86, 2.86, 2.9, 3.14, 3.15, 3.15]}, "largest_move_of_the_host_A": 0.11, "guest_Bader_charge_e": -0.37, "change_in_work_function_eV": 0.05, "segregation_energy_eV": -2.29}, "change_in_work_of_separation_eV_per_guest": {"r²SCAN": -1.27, "PBEsol": -1.29, "RPBE": -1.47}, "at_this_coverage": {"r²SCAN": {"J_m2": -0.22, "percent_of_the_clean_work": -4.8}}, "agreement": "The methods agree on the sign. In r²SCAN, PBEsol and RPBE it lowers the work of separation of the boundary. They span 0.20 eV, or 14% of the largest."}, "with_the_guest_left_where_that_cut_finds_it": "the same form"}, "structure": {"about": "The lowest form at the boundary, relaxed in r²SCAN, in Å, from the guest outwards. The boundary is normal to z.", "cell": [[8.912, 5.225, 0.0], [-8.912, 5.225, 0.0], [0.0, 0.0, 25.967]], "atoms": "Ag 0.00 0.00 0.00; Mo -0.01 0.31 2.57; Mo 0.00 0.52 -2.57; Mo 0.00 -2.41 -1.26; Mo 2.36 1.45 -0.22; Mo -2.36 1.44 -0.22; Mo -0.01 -2.54 1.28; Mo -0.01 2.65 1.30; Mo -2.20 -0.90 -1.77; Mo 2.19 -0.90 -1.77; Mo 2.21 -1.12 1.64; Mo -2.22 -1.12 1.63; Mo 0.00 2.85 -1.22; Mo 2.22 1.74 3.10; Mo -2.23 1.74 3.10; Mo 0.00 -1.85 -3.86; Mo -2.23 1.94 -3.14; Mo 2.23 1.94 -3.14; Mo -0.01 -2.03 3.81; Mo 2.21 -3.78 -0.30; Mo -2.21 -3.78 -0.30; Mo 4.48 0.03 -0.01; Mo -4.48 0.03 -0.01; Mo -0.01 3.19 3.80; Mo 2.23 -0.63 4.44; Mo -2.24 -0.63 4.44; Mo 2.23 -0.43 -4.50; Mo -2.24 -0.43 -4.50; Mo 2.22 -3.29 -3.15; Mo -2.23 -3.29 -3.15; Mo 4.44 0.33 2.50; Mo 0.00 3.36 -3.85; Mo -4.45 0.33 2.50; Mo 4.45 0.52 -2.51; Mo -4.46 0.52 -2.51; Mo 2.22 -3.47 3.10; Mo -2.23 -3.47 3.09; Mo 4.43 -2.35 -1.25; Mo -4.43 -2.35 -1.25; Mo 0.00 -5.20 -0.01; Mo -0.01 0.81 5.16; Mo 4.44 -2.53 1.28; Mo -4.45 -2.53 1.28; Mo 0.00 1.01 -5.19; Mo 0.00 -4.73 -2.52; Mo -0.01 -4.91 2.50; Mo 4.45 -1.86 -3.84; Mo -4.45 -1.86 -3.84; Mo 4.45 -2.03 3.79; Mo -4.46 -2.03 3.79; Mo 2.22 2.23 5.79; Mo -2.24 2.23 5.79; Mo -0.01 -1.58 6.47; Mo -0.01 -1.37 -6.52; Mo 0.00 -4.23 -5.18; Mo 2.23 2.43 -5.85; Mo -2.23 2.43 -5.85; Mo -0.01 -4.42 5.13; Mo 4.45 0.80 5.14; Mo -4.46 0.80 5.14; Mo 2.23 -2.80 -5.85; Mo -2.23 -2.80 -5.85; Mo 2.22 -3.00 5.79; Mo -2.24 -3.00 5.79; Mo 4.45 1.00 -5.18; Mo -4.46 1.00 -5.18; Mo 6.69 -1.13 1.65; Mo 6.68 -0.93 -1.81; Mo -6.69 -0.93 -1.81; Mo -6.70 -1.13 1.65; Mo -0.01 3.65 6.47; Mo 2.22 -0.15 7.14; Mo -2.23 -0.15 7.14; Mo 2.22 0.06 -7.20; Mo -2.23 0.06 -7.20; Mo -0.01 3.85 -6.52; Mo -0.01 1.27 7.81; Mo -0.01 1.49 -7.85; Mo 4.45 -1.58 6.47; Mo 4.45 -1.37 -6.52; Mo -4.46 -1.58 6.47; Mo -4.46 -1.37 -6.52; Mo 6.68 -0.63 4.43; Mo -6.69 -0.63 4.43; Mo 6.68 -0.43 -4.50; Mo -6.69 -0.43 -4.50; Mo -0.01 -3.74 -7.85; Mo -0.01 -3.95 7.81; Mo 4.45 1.27 7.81; Mo -4.46 1.27 7.81; Mo 2.22 -2.53 8.49; Mo -2.23 -2.53 8.49; Mo 2.22 -2.30 -8.55; Mo -2.23 -2.30 -8.56; Mo 4.45 1.49 -7.85; Mo -4.46 1.49 -7.85; Mo 2.22 2.70 8.49; Mo -2.23 2.70 8.49; Mo -0.01 -1.11 9.14; Mo -0.01 -0.89 -9.19; Mo 2.22 2.92 -8.56; Mo -2.24 2.92 -8.56; Mo 6.68 -0.15 7.14; Mo -6.69 -0.15 7.14; Mo 6.68 0.06 -7.20; Mo -6.69 0.06 -7.20; Mo -0.01 4.12 9.14; Mo 2.22 0.32 9.85; Mo -2.24 0.32 9.85; Mo 2.22 0.55 -9.89; Mo -2.24 0.55 -9.89; Mo -0.01 4.33 -9.19; Mo 4.45 -1.10 9.14; Mo -4.46 -1.10 9.14; Mo 4.45 -0.89 -9.19; Mo -4.46 -0.89 -9.19; Mo -0.01 1.73 10.48; Mo -0.01 1.99 -10.47; Mo -0.01 -3.24 -10.47; Mo -0.01 -3.49 10.48; Mo 4.45 1.73 10.48; Mo -4.46 1.73 10.48; Mo 4.45 1.99 -10.47; Mo -4.46 1.99 -10.47; Mo 2.22 -2.05 11.18; Mo -2.24 -2.05 11.18; Mo -0.01 -0.38 -11.68; Mo 2.22 -1.79 -11.38; Mo -2.23 -1.79 -11.38; Mo -0.01 -0.63 11.76; Mo 2.22 3.18 11.17; Mo -2.24 3.18 11.18; Mo 6.68 0.32 9.84; Mo -6.69 0.32 9.84; Mo 6.68 0.55 -9.89; Mo -6.69 0.55 -9.89; Mo 2.22 3.44 -11.38; Mo -2.23 3.44 -11.38; Mo 4.45 -0.38 -11.68; Mo -4.46 -0.38 -11.68; Mo 4.45 -0.63 11.76; Mo -4.46 -0.63 11.76; Mo -0.01 4.60 11.76; Mo -0.01 4.85 -11.68; Mo 2.22 0.82 12.67; Mo -2.23 0.82 12.67; Mo -0.01 2.24 12.98; Mo -0.01 -2.99 12.98; Mo 4.45 2.24 12.98; Mo -4.46 2.24 12.98; Mo 6.68 0.82 12.67; Mo -6.69 0.82 12.67"}, "run_times": ["relaxations with the learned potential PET-MAD, which propose the guest's sites, 3 runs (128 to 152 atoms): 77 to 186 s each on 16 vCPUs (AMD EPYC).", "r²SCAN relaxation, 15 runs (128 to 152 atoms): 177 to 2,326 s each on 8 vCPUs (AMD EPYC, Intel Xeon).", "r²SCAN single point, with a search for lower electronic states, in the DFT code, 2 runs (128 to 152 atoms): 340 to 1,422 s each on 16 vCPUs (AMD EPYC).", "r²SCAN single point, with a search for lower electronic states, in the DFT code, 2 runs (128 to 152 atoms): 37 to 59 s each on one H200.", "PBEsol stresses of the perfect crystal, for its lattice, in the DFT code (1 atoms): 5 s on 16 vCPUs (AMD EPYC).", "PBEsol single point, with a search for lower electronic states, in the DFT code (128 atoms): 274 s on 16 vCPUs (AMD EPYC).", "PBEsol single point, with a search for lower electronic states, in the DFT code, 3 runs (128 to 152 atoms): 20 to 26 s each on one H200.", "RPBE stresses of the perfect crystal, for its lattice, in the DFT code (1 atoms): 4 s on 16 vCPUs (AMD EPYC).", "RPBE single point, with a search for lower electronic states, in the DFT code (128 atoms): 205 s on 16 vCPUs (AMD EPYC).", "RPBE single point, with a search for lower electronic states, in the DFT code, 3 runs (128 to 152 atoms): 17 to 32 s each on one H100.", "r²SCAN single point, with a search for lower electronic states, in the DFT code, 7 runs (152 atoms): 39 to 65 s each on one H100.", "PBEsol single point, with a search for lower electronic states, in the DFT code, 2 runs (152 atoms): 22 to 34 s each on one H100.", "RPBE single point, with a search for lower electronic states, in the DFT code, 2 runs (152 atoms): 24 to 28 s each on one H200.", "r²SCAN relaxation (152 atoms): 21 s on one H200.", "r²SCAN relaxation, 4 runs (152 to 153 atoms): 18 to 34 s each on one H100."]}